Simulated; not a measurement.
{"formula": "Sc6Te2S", "space_group": "C2/m", "property": "Bader charges", "method": {"name": "r²SCAN, with Bader's analysis of the density", "program": "our DFT code", "known_error": "In our tests on over 100 crystals, our DFT code's and VASP's mean charges of an element differed by 0.01 e in the median, and by about 0.3 e at most, in perchlorates, where our DFT code's match a calculation with all the electrons."}, "notes": ["Sites are numbered by element in the order of the structure's list, and are given only where an element's atoms differ by 0.05 e or more.", "A Bader charge is not an oxidation state: in a salt it's usually smaller, and in an alloy it also counts how the atoms share the space.", "Our own script averages the atoms' charges, and gives any maximum of the density on a bond between two like atoms of a non-metal or metalloid to those atoms.", "Electrons between the atoms, as in an electride, count as an atom's unless the density has a maximum there.", "The values leave out spin–orbit coupling."], "structure": {"cell": {"a": 11.464, "b": 3.805, "c": 9.116, "beta": 92.36}, "sites": [["Sc", "4i", 0.0506, 0, 0.2759], ["Sc", "4i", 0.3637, 0, 0.0516], ["Sc", "4i", 0.3646, 0, 0.4578], ["Te", "4i", 0.2486, 0, 0.7501], ["S", "2a", 0, 0, 0]], "relaxed_in": "r²SCAN", "starting_structure": "a guess, made by putting other elements into another crystal's structure, and relaxing or resizing it with learned potentials"}, "values": {"mean_charges_e": {"Sc": 0.93, "Te": -1.88, "S": -1.85}, "charges_of_unlike_sites_e": {"Sc1": 0.96, "Sc2": 1.34, "Sc3": 0.51}, "mean_basin_volumes_Å3": {"Sc": 16.8, "Te": 36.4, "S": 25.0}}, "ground_state": {"method": "r²SCAN", "program": "our DFT code", "energy_above_hull_meV_per_atom": 2, "magnetic_order": "none"}, "run_times": {"this_property": ["Our DFT code, r²SCAN single point with Bader charges (9 atoms, 432 k-points): 13 s on 16 vCPUs (AMD EPYC)."]}}